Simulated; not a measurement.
{"film": "amorphous In–Zn oxide (In:Zn = 5:1)", "defect": "one F in place of an O", "series": "F atoms in place of O in amorphous In–Zn oxide (In:Zn = 5:1), from site to site", "method": "Plane-wave PAW DFT in our DFT code, at the one k-point (¼, ¼, ¼) and at the film's own fixed lattice. r²SCAN found the structures, with the middle of a smooth cutoff at 330 eV in the searches and then at 540 eV. HSE06, DD-PBE0 and HISS are single points at those structures, at 510 eV. DD-PBE0 has 1/ε∞ = 0.244 of exact exchange, by the film's calculated ε∞, and HISS is a double range-separated hybrid. An even number of electrons was relaxed without spin, and then tested for a lower magnetic state in r²SCAN, but not in the hybrids. \"HSE06, relaxed\" is no single point, but has each structure converged again in HSE06. At each charge DFT relaxed starting structures about the site. Where a first round of those gave a form of the wanted sort, with an even number of electrons, a learned potential proposed more. The lowest form of that sort was taken, which needn't be the lowest in the cell. Where hops were searched, it then settled, step by step, into any lower minimum that it reaches with its charge kept, either over less than 0.2 eV or, if that minimum is no hop away, by a way no higher than its lowest hop. The film wasn't annealed about it. At +1 it's the ion F⁻ at the chosen O's site, or within 2.5 Å of it. At −1, r²SCAN searched for a form that traps two further electrons on metals, of which one lies within 4.2 Å of that site or of the ion. Where there is none, or the level (+1/−1) lies over the conduction edge, it's a shallow donor as far as this search shows, and any such trap is at most metastable. Its starts had the ion at or beside its site, so that form and level are for an ion that has had no time to diffuse away. Parting into a neutral vacancy and a distant ion is often lower, and is estimated apart, where both were calculated. That adds the vacancy's formation energy to that of the added ion that is its cell's lowest in r²SCAN, with no interaction or barrier. Charge 0 wasn't searched, since all three traps of one electron that we tested gave it to the band in a larger cell. A hop moves the defect by over 1.5 Å, or changes which anions are bonded to each other. It keeps its charge all the way, and in r²SCAN has a barrier back of at least 0.15 eV. Ways on which the charge leaves for a band weren't aimed at, and don't count. A move of under 2.5 Å counts only if the ion both loses a metal and gains one. Changing places with an O was hardly searched. A hop may only cross the void that it's in, and leaving that can take several times as much, so the lowest doesn't show how mobile it is. Its hops were aimed at places between the film's atoms. Most leave its own site vacant, though an O may move in. Those by way of a second vacancy, which may be far lower, weren't searched. A hop's barrier is r²SCAN's highest saddle over the start, with no zero-point energy or correction for images. Where it has several, those within 0.1 eV of that one were tested too, and some lower ones, as where its prefactor is large. Its rate adds the waiting time over any of them that lengthens the wait by a quarter or more in some method. An untested one may still be the slowest. A rate is along that one way, and counts no time in any minimum but the start. A hop's end may fall further. A single hop may be undone, so these aren't the activation energies of diffusion. Climbing-image nudged elastic bands (NEBs) ran towards the likeliest neighbouring minima. A saddle was sought at each hump, and any that converged was relaxed down both sides, until saddles, or NEBs with no hump, joined the two ends, or a few rounds had run. The lowest hops found are given, with each sort of end in turn. Rates are from harmonic transition-state theory with quantum modes and no thermal expansion, times Skodje and Truhlar's tunnelling factor for a parabolic barrier. A prefactor is one saddle's rate divided by exp(−barrier/kT), so it includes the zero-point energy, which the barrier leaves out. Every method's rate has r²SCAN's prefactor, in which any other mode within 15 cm⁻¹ of zero counts as 15. The modes are the whole cell's, at the lower cutoff. Structures and charges are r²SCAN's. A way that was still unjoined after a few rounds of NEBs was dropped, unless those put it under every joined hop, in which case more were run. In, Ga and Zn count as bonded to O, F or N within 2.65, 2.35 and 2.5 Å, and to Cl within 0.35 more. Two anions are bonded within 2.1 Å, or 2.3 with Cl. A metal's count of O leaves out an added O₂. Its bond to O is broken or made if it passes that length by 0.15 Å on both sides.", "film's_making": "The film is modelled by 7 cubic, periodic and stoichiometric cells of 174 atoms, with no surface and no hydrogen of their own. A learned potential cooled each from a melt, at 30 K/ps from 1,900 to 700 K, at no pressure. Most compositions were cooled more slowly, but those like this one then tend to crystallise. 1 more of this film's cells was dropped for beginning to crystallise. r²SCAN relaxed the cells to zero pressure, though a cube keeps a shear stress of about 1 GPa, and aged them: it put a vacancy (neutral, and +2) or a proton at each O, or a hydride beside each metal atom, relaxed, undid that and relaxed again, and kept any form that was over 0.04 eV lower with no O–O or metal–metal bond. A wider search can still find lower ones. A sputtered or ALD film isn't made so, and its structure may differ.", "known_errors": "At 14 sites of seven such defects in two compositions, r²SCAN's search was repeated with about twice the starts and paths. Two, of F and Cl in an O's place, found lower starts and hadn't ended. Of the others' 14 lowest barriers, eight stayed within 0.05 eV, and six fell, by 3 to 23%, so a lower hop is often missed. Converged again in cells four times as large, in r²SCAN at the lower cutoff, 13 barriers moved by 0.06 eV (root mean square; 4% of their mean), and one of them by about 20%. Another, which moves 26 atoms, didn't converge there. At the same structures, 94 r²SCAN barriers, none of them O₂'s, differed in VASP by 0.05 eV (root mean square; 4% of their mean), and the oxide ion's by 9%. Against the RPA at the same structures, 131 barriers of F, Cl, N₂ and the oxide ion differed by 8% in r²SCAN, 4% in HSE06, 5% in DD-PBE0 and 14% in HISS (root mean squares, over their mean of 1.3 eV). These defects' prefactors weren't tested, and nor was the harmonic approximation.", "lab_check": "We know of no measured barrier or rate that is surely this defect's, so these values are unchecked.", "cell": {"atoms": "In60 Zn12 O102", "side_Å": 13.26, "film's_density_g/cm³": 6.63}, "site": "cell 7, site 89 (In4), an O that was chosen at random, apart from its cell's others", "charges": [{"charge": "+1", "start": {"it_is": "a fluoride ion", "its_anions": [{"atom": "F", "its_metals_(and_how_many_O_each_has)": "In at 2.20 Å (4 O), In at 2.34 Å (4 O), In at 2.35 Å (5 O)", "Bader_charge_e": -0.81}]}, "search": "18 relaxations at neighbouring places, 23 NEBs and 21 saddles, some of which may be the same", "hops": [{"hop": "F moves to another place", "its_move_Å": 2.64, "its_metals": {"kept": "In2", "lost": "In", "gained": "In"}, "from_its_site_at_the_start_and_the_end_Å": [0.8, 2.5], "an_O_ends_within_1_Å_of_where_it_was": false, "saddles_on_the_way": 4, "film's_change": {"furthest_move": "F by 2.64 Å", "move_over_0.5_Å": "1 F, 8 O, 2 In and 1 Zn", "bonds_broken": "6 In–O and 4 Zn–O", "bonds_made": "8 In–O and 2 Zn–O"}, "saddle": {"its_unstable_mode_moves_most": "O", "its_anions": [{"atom": "F", "its_metals_(and_how_many_O_each_has)": "In at 2.15 Å (5 O), In at 2.24 Å (5 O)", "Bader_charge_e": -0.81}], "moving_O's_metals": "In at 2.03 Å (4 O), In at 2.21 Å (6 O), In at 2.26 Å (5 O)", "atoms_within_3.5_Å_of_the_moving_O_xyz": "O 0.00 0.00 0.00; In 0.59 1.85 -0.60; In 0.16 -0.44 2.16; In -1.93 -1.17 -0.21; O -1.08 -2.06 1.42; F -0.72 -2.02 -1.77; In 0.90 -0.69 -2.55; O -2.66 0.64 -0.83; O 0.08 1.55 -2.63; O 1.58 -1.93 1.83; O 2.53 1.94 -0.08; O -1.19 1.01 3.03; O 1.58 0.82 2.93; In 0.62 -3.33 0.66", "imaginary_wavenumber_cm⁻¹": 43}, "end": {"it_is": "a fluoride ion", "its_anions": [{"atom": "F", "its_metals_(and_how_many_O_each_has)": "In at 2.19 Å (5 O), In at 2.29 Å (5 O), In at 2.33 Å (4 O)", "Bader_charge_e": -0.8}]}, "end_over_the_start_eV": {"r²SCAN": -0.74, "HSE06": -0.62, "DD-PBE0": -0.63, "HISS": -0.56, "HSE06, relaxed": -0.58}, "barrier_eV": {"r²SCAN": 0.64, "HSE06": 0.61, "DD-PBE0": 0.61, "HISS": 0.52, "HSE06, relaxed": 0.67}, "barrier's_range_across_methods": {"eV": 0.16, "percent_of_their_mean": 26}, "zero-point_change_eV": 0.02, "rates": {"100 °C": {"prefactor_THz": 1.2, "log10_of_the_rate_per_second": {"r²SCAN": 3.5, "HSE06": 3.8, "DD-PBE0": 3.9, "HISS": 5.1, "HSE06, relaxed": 3.0}, "range_in_decades": 2.1}, "250 °C": {"prefactor_THz": 1.4, "log10_of_the_rate_per_second": {"r²SCAN": 6.0, "HSE06": 6.3, "DD-PBE0": 6.3, "HISS": 7.2, "HSE06, relaxed": 5.7}, "range_in_decades": 1.5}, "400 °C": {"prefactor_THz": 1.5, "log10_of_the_rate_per_second": {"r²SCAN": 7.4, "HSE06": 7.6, "DD-PBE0": 7.6, "HISS": 8.3, "HSE06, relaxed": 7.2}, "range_in_decades": 1.2}}}], "barriers_of_the_other_hops_that_were_found,_in_r²SCAN_at_the_lower_cutoff_eV": [1.37, 1.56, 1.9], "notes": ["r²SCAN's search also met a minimum 0.94 eV under the start, with the defect 4.9 Å away and 7 of the atoms moved by over 0.5 Å."]}], "note_on_the_runs": "A run of rough relaxations has up to four, with the time of all and the steps of the longest.", "run_times": ["rough r²SCAN relaxations of a search, in our DFT code, 5 runs (174 atoms): 323 to 1,376 s each on 4 vCPUs (AMD EPYC, Intel Xeon).", "rough r²SCAN bands, with their saddles and descents, in our DFT code, 23 runs (174 atoms): 169 to 4,762 s each on 4 vCPUs (AMD EPYC, Intel Xeon).", "r²SCAN saddle search and single point, in our DFT code (174 atoms): 228 s on 8 vCPUs (AMD EPYC).", "single points in HSE06, DD-PBE0, HISS, with the search for lower states, in our DFT code, 2 runs (174 atoms): 44 to 65 s each on one H100.", "HSE06 saddle search and single point, in our DFT code (174 atoms): 48 s on one H100.", "r²SCAN relaxation and single point, in our DFT code (174 atoms): 263 s on 8 vCPUs (Intel Xeon).", "HSE06 relaxation and single point, in our DFT code (174 atoms): 24 s on one H100.", "the whole cell's rough r²SCAN force constants, by finite differences, in our DFT code, 3 runs (174 atoms): 218 to 265 s each on one H100.", "single points in r²SCAN, HSE06, DD-PBE0, HISS, with the search for lower states, in our DFT code, 2 runs (174 atoms): 41 to 42 s each on one H100."]}